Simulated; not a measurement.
{"property": "local vibrational modes of a defect", "host": "4H-SiC", "formula": "SiC", "defect": "B on a site of C", "symbol": "B_C", "charge": "+1", "space_group_of_the_host": "P6_3mc", "series": ["Local modes of an atom on a site of C in 4H-SiC", "Local modes of B_C in 4H-SiC, by charge", "Local modes of B_C(+1) across hosts"], "method": "Every value is calculated by DFT, and not measured, in the plane-wave PAW program VASP 6.6.1, and is in the meta-GGA r²SCAN unless it's under another method's name. The cell has 160 sites, on the lattice of r²SCAN in our DFT code, with one mean-value k-point, a cutoff of 500 eV and the PAW files B_GW, C_GW_new and Si. Its charge has a uniform background, and its forces no correction for that. Each run began with a rough one in PBEsol, from neutral atoms, whose mismatch in charge can set off a BRMIX warning there. The form and spin that it starts from were the lowest at this charge in HSE06, in a search of many sites, shapes and spins in our DFT code, on an earlier build, in which this charge is stable for some Fermi levels. That leaves out states whose carrier spreads into the host's bands. Such a search misses a lower form in about 4% of cases. r²SCAN relaxed that start, and moved the light atom (B#1) by ±0.02 Å along three axes. The other force constants began as the perfect supercell's in r²SCAN, with guessed springs for new bonds. Those that a local mode needs were then calculated, by further moves along it, until at least 95% of it lay along calculated moves. That analysis is by our own code. To compare methods, the GGAs PBEsol and RPBE were each set to relax the defect in that cell, and to move one light atom there along its stiffest axis. All keep that one lattice. Each method's own would change its values. There is no dispersion term, spin–orbit coupling, temperature or zero-point expansion of the lattice.", "lab_check": "For modes of heavier atoms, r²SCAN passed a check against 45 measured lines in semiconductors, with none in an oxide. It found no mode for one. Its harmonic values of the rest were 2.0% off on average and 9% at worst, and its changes between defects in one host were 8% off, with the right sign in 269 of the 270 that were over 3%. HSE06 was about 2% off, and PBEsol and RPBE 3 to 4% too low. Over both H and heavier atoms, 45 isotope shifts were 4.6% off. Most of the measured lines were read in abstracts, reviews and tables, and no mode in a gap of the host's bands was among them.", "known_error": "Most defects' modes in such crystals differ by under 3% between this cell and a smaller one. But among those for which the smaller was given up, as here, they differed by up to 15%, and no cell larger than this one was tried. Harder PAW files at 950 eV changed 115 defects' modes by 0.5% on average and 7% at most. Moving every atom changed three defects' by at most 0.2%. A mode near a band's edge can count as local in one cell and not in another, and one can be missed if it's weakly localised, above all in a gap, or if it lies mostly on a displaced neighbour. Under 1,000 cm⁻¹ HSE06's values, which come from its forces, are now and then rough. ", "definitions": "A local mode here lies outside the perfect crystal's phonon bands (over 1% above their top, or in a gap and 2.5% clear of them), and has at least 30% of its kinetic energy on the light atoms and their neighbours. The defect's other atoms may have modes of their own, which are given apart, and only where they were calculated and lie over 2% above the bands. The point group is that of the atoms within about 3 Å of the defect, to 0.05 Å. Modes that it makes degenerate are given as one, at their mean, since the cell's shape and its k-points can split them, and can lower the point group too. Wavenumbers are harmonic unless they're called anharmonic, and are for each element's commonest isotope. Whether a mode shows in infrared absorption or Raman scattering isn't calculated. A light atom's force constants and own wavenumbers are with every other atom held, along its three principal axes, and aren't lines of a spectrum. Its quartiles are those of the wavenumbers among which its kinetic energy along that axis is shared once all atoms move. Inside the host's bands these are rough, since they rest mostly on the perfect crystal's force constants, and are no sharp lines. A small v is a vacancy.", "notes": ["In the search this charge was stable over less than 0.15 eV of Fermi levels in HSE06 and not stable in r²SCAN, so it may not occur in equilibrium.", "A smaller cell, of 96 sites, was tried first and given up. A light atom's bond came out 1.6% off the search's.", "In a cell of 96 sites with one k-point the highest compared wavenumber moved by -11%, so the methods aren't compared there, and HSE06 wasn't run.", "Its values may then still depend on the cell's size and the k-points."], "structure_in_r²SCAN": {"shape": "One B lies on a 4-fold site of C, with 4 Si at 1.93 to 1.99 Å.", "point_group": "C3v", "atoms_Å": {"B#1": "0.000 0.000 0.000", "Si#2": "-0.011 -0.014 -1.926", "Si#3": "0.009 1.839 0.726", "Si#4": "1.599 -0.927 0.730", "Si#5": "-1.603 -0.940 0.713"}, "largest_force_left_eV/Å": 0.01}, "electrons_in_r²SCAN": {"net_spin_μB": 2, "moments_in_the_atoms'_spheres_μB": {"B#1": 0.3}, "least_gap_within_one_spin_at_the_k_point_eV": 0.36, "energies_of_other_net_spins_above_it_unrelaxed_eV": {"0 μB, with every electron paired (opposed spins weren't tried, and may lie lower)": 0.18, "4 μB": 3.12}}, "top_of_the_host's_phonon_bands_in_r²SCAN": "956 cm⁻¹, from the force constants of a perfect cell of 160 sites. Those lack the long-range field of the longest longitudinal optical waves, which may lie higher, or in a gap. Without that field a gap among the optical bands can also close, and a mode in it then isn't listed.", "local_modes": "In r²SCAN none was found about B#1, whose motion is shared among the host's own modes, or only weakly localised.", "light_atoms_in_r²SCAN": [{"atom": "B#1", "neighbours_Å": {"Si#2": 1.926, "Si#3": 1.977, "Si#4": 1.987, "Si#5": 1.99}, "principal_axes": [{"axis": "-0.03 0.00 1.00", "force_constant_eV/Å²": 23.3, "own_wavenumber_cm⁻¹": 759, "quartiles_cm⁻¹": [770, 820, 840]}, {"axis": "0.46 0.89 0.01", "force_constant_eV/Å²": 15.3, "own_wavenumber_cm⁻¹": 615, "quartiles_cm⁻¹": [580, 650, 650]}, {"axis": "0.89 -0.46 0.03", "force_constant_eV/Å²": 13.8, "own_wavenumber_cm⁻¹": 585, "quartiles_cm⁻¹": [540, 620, 620]}]}], "own_wavenumber_of_B#1_along_its_stiffest_axis": {"by_method_cm⁻¹": {"r²SCAN": 759, "PBEsol": 754, "RPBE": 759}, "methods'_range_as_%_of_their_mean": 0.7}, "bonds_by_method_Å": {"mean from B#1 to Si#2, Si#3, Si#4 and Si#5": {"r²SCAN": 1.97, "PBEsol": 1.957, "RPBE": 1.958}}, "host_crystal": {"primitive_cell_Å": ["3.0779 0.0000 0.0000", "-1.5390 2.6655 0.0000", "0.0000 0.0000 10.0772"], "supercell_matrices": {"160 sites": [[0, 4, 0], [2, -1, -1], [-5, -2, 0]]}}, "run_times": ["r²SCAN relaxation, force constants and local modes, in VASP, in the small cell (96 atoms): 2,369 s on 16 vCPUs (AMD EPYC).", "r²SCAN relaxation, force constants and local modes, in VASP, in the main cell (160 atoms): 2,852 s on 16 vCPUs (AMD EPYC).", "r²SCAN relaxation and displacements, in VASP, in the small cell (96 atoms): 711 s on 16 vCPUs (Intel Xeon).", "PBEsol relaxation and displacements, in VASP, in the main cell (160 atoms): 1,578 s on 16 vCPUs (AMD EPYC).", "RPBE relaxation and displacements, in VASP, in the main cell (160 atoms): 1,338 s on 16 vCPUs (AMD EPYC).", "r²SCAN single point at another spin, in VASP, in the main cell, 2 runs (160 atoms): 181 to 570 s each on 16 vCPUs (AMD EPYC, Intel Xeon)."]}